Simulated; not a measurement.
{"formula": "Hf2CuC", "space_group": "Cmcm", "property": "plasma frequency and Fermi velocity", "method": {"name": "r²SCAN", "program": "The DFT code and BoltzTraP2 26.3.1", "known_error": "In our tests on 28 metals, its plasma frequencies missed the measured ones by 13% in the median and were mostly too high, most of all in the magnets Fe and FeSn, at 1.7 and 2.6 times the measured."}, "notes": ["BoltzTraP2 interpolated the bands from 5175 irreducible k-points. The sums over the Fermi surface are at 300 K, without spin–orbit coupling. The plasma frequency is Drude's, unscreened. All electrons are taken to have one mean free path λ, which isn't calculated. Correlations that make electrons heavier are left out."], "values": {"plasma_frequency_eV": 3.38, "rms_fermi_velocity_1e5_m_per_s": 3.72, "resistivity_times_mean_free_path_1e-16_ohm_m2": 17.9, "lowest_plasma_frequency_eV": 2.98, "highest_plasma_frequency_eV": 4.02, "resistivity_times_mean_free_path_along_best_axis_1e-16_ohm_m2": 13.9, "resistivity_times_mean_free_path_along_worst_axis_1e-16_ohm_m2": 22.1}, "structure": {"cell": {"a": 3.225, "b": 16.367, "c": 4.526}, "sites": [["Hf", "4c", 0, 0.0965, 0.25], ["Hf", "4c", 0, 0.2923, 0.25], ["Cu", "4c", 0, 0.4599, 0.25], ["C", "4c", 0, 0.6948, 0.25]], "relaxed_in": "r²SCAN", "starting_structure": "a guess, made by putting other elements into a known structure and scaling its cell"}, "ground_state": {"method": "r²SCAN", "program": "dft", "energy_above_hull_meV_per_atom": 51, "magnetic_order": "none"}, "notes_on_the_results": {"notes": ["The plasma frequency is 4.02 eV along a, 3.04 along b and 2.98 along c, with a root mean square of 3.38. On their own k-mesh, these sums have 0.47 states per eV and atom at the Fermi level.", "The resistivity times λ is 13.9 × 10⁻¹⁶ Ω m² along a, 20.0 along c and 22.1 along b, with a harmonic mean of 17.9."]}, "run_times": {"this_property": ["r²SCAN single point with band energies (8 atoms, 384 k-points, bands at 108 k-points): 16 s on 4 vCPUs (AMD EPYC).", "r²SCAN single point with band energies, 12 runs (8 atoms, 384 k-points): from 13 s (bands at 292 k-points) to 27 s (bands at 1,294 k-points) on 16 vCPUs (AMD EPYC), summing to 3.9 min.", "BoltzTraP2, band interpolation and Boltzmann transport, 4 runs (8 atoms, 5 bands): from 3 s (108 irreducible k-points) to 18 s (1,943 irreducible k-points) on 4 vCPUs (Intel Xeon), summing to 30 s.", "BoltzTraP2, band interpolation and Boltzmann transport (8 atoms, 5 bands, 5,175 irreducible k-points): 85 s on 32 vCPUs (AMD EPYC).", "Together these used 1.8 vCPU-hours."]}}